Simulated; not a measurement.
{"series": "Pairs of N on a site of O with a defect on a site of O in rock-salt MgO, at the charge +1", "what_changes": "the partner", "about": "These values are gathered from the members' own records, and the series may have further members that aren't given here. A pair of members is compared in the methods that have both. The methods disagree on it if two put it in opposite orders, each by more than any stated margin, and it's otherwise too close to tell if one is within that margin. Signs are counted likewise. A percentage is null where the mean size is within the margin. Agreement between methods doesn't show that they're right.", "quantities": [{"quantity": "the relaxation volume with the Fermi level tied to the conduction band's edge, in Å³", "methods_and_checks": ["Plane-wave PAW DFT, from supercells' stresses, with each method on its own lattice. Against measurements, and as a share of their mean size, HSE06 missed the volumes of 12 dopants in Si, Ge, GaAs and diamond by 20% on average, the pressure shifts of 16 levels in Si, Ge, GaAs and InP by 19%, and the traceless dipoles of 6 defects in Si and diamond by 26%, with every clear sign right. Most of those levels' shifts are largely the band's own. No other host was checked, and so no oxide or nitride."], "members": [{"member": "F on a site of O", "HSE06": 15.4, "DD-r²SCAN": 15.2, "r²SCAN": 14.9}, {"member": "a vacancy of O", "HSE06": 17.7, "DD-r²SCAN": 17.6, "r²SCAN": 17.3}], "agreement": {"margin": 0.7, "all methods": {"on_each_member's_sign": {"agree": 2, "disagree": 0}, "on_each_pair's_order": {"agree": 1, "disagree": 0}}, "DD-r²SCAN against HSE06": {"on_each_member's_sign": {"agree": 2, "disagree": 0}, "on_each_pair's_order": {"agree": 1, "disagree": 0}, "mean_difference": -0.15, "mean_absolute_difference_as_percent_of_the_mean_size": 0.9, "mean_absolute_difference_in_changes_between_members_as_percent_of_their_mean_size": 4.3}, "r²SCAN against HSE06": {"on_each_member's_sign": {"agree": 2, "disagree": 0}, "on_each_pair's_order": {"agree": 1, "disagree": 0}, "mean_difference": -0.45, "mean_absolute_difference_as_percent_of_the_mean_size": 2.7, "mean_absolute_difference_in_changes_between_members_as_percent_of_their_mean_size": 4.3}}}]}